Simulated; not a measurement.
{"formula": "Gd2IrO6", "space_group": "P2_12_12_1", "property": "effective masses", "method": {"name": "r²SCAN without spin–orbit coupling or phonons, as the bare bands' conductivity masses, averaged over each edge's carriers at 300 K", "program": "The DFT code and BoltzTraP2 26.3.1", "known_error": "We have no test on magnets or on bands as narrow as its electrons' and holes', whose masses depend strongly on the functional, and whose real carriers often hop as small polarons."}, "notes": ["A carrier's mass is the harmonic mean over directions.", "The distance to the next band is the least at one k-point, among the states within 0.1 eV of the edge.", "The masses are averaged over magnetic domains.", "Spin–orbit coupling on its heavy atoms can change the masses markedly.", "The moments are held in their order, which a real crystal may have lost at 300 K. Another order, even of nearly the same energy, can halve or double a heavy mass.", "The remaining notes are on the crystal's structure and ground state.", "With spin–orbit coupling a gap in r²SCAN is usually too narrow, so it needn't be nearer the real one than the gap without.", "The magnetic orders were compared without spin–orbit coupling, which is strong on Ir, and can change which is lowest.", "r²SCAN can choose the wrong magnetic order, or give one to a crystal that really has none."], "caution": "Some of these results are doubtful; see the notes after them.", "structure": {"cell": {"a": 5.303, "b": 9.189, "c": 9.9}, "sites": [["Gd", "4a", 0.0232, 0.1022, 0.4652], ["Gd", "4a", 0.0379, 0.2183, 0.8689], ["Ir", "4a", 0.0447, 0.4962, 0.3534], ["O", "4a", 0.0703, 0.8477, 0.0232], ["O", "4a", 0.1597, 0.941, 0.2928], ["O", "4a", 0.1763, 0.6338, 0.8185], ["O", "4a", 0.1846, 0.6404, 0.2374], ["O", "4a", 0.2303, 0.1122, 0.0705], ["O", "4a", 0.2499, 0.589, 0.4956]], "relaxed_in": "r²SCAN", "starting_structure": "a guess, made by putting other elements into another crystal's structure, and relaxing or resizing it with learned potentials"}, "values": {"electron_mass_mₑ": 21, "electron_masses_by_direction_mₑ": {"along a": 16, "along b": 19, "along c": 32}, "electron_density_of_states_mass_mₑ": 15, "effective_density_of_conduction_states_at_300_K_per_cm3": 1.5e+21, "distance_to_the_next_conduction_band_of_its_spin_eV": 0.0, "hole_mass_mₑ": 20, "hole_masses_by_direction_mₑ": {"along b": 15, "along c": 23, "along a": 25}, "hole_density_of_states_mass_mₑ": 12, "effective_density_of_valence_states_at_300_K_per_cm3": 9.9e+20, "distance_to_the_next_valence_band_of_its_spin_eV": 0.0}, "ground_state": {"method": "r²SCAN", "program": "dft", "energy_above_hull_meV_per_atom": 0, "magnetic_order": "antiferromagnetic"}, "notes_on_the_results": {"notes": ["Two bands of one spin meet at the conduction bottom.", "The gap of these bands, 1.02 eV, is well under HSE06's, 2.22, so their edges may be other states than the real ones, or have other shapes.", "The magnetic cell is twice as large as the crystal's primitive cell. That folds the bands, so the next band can be the same one, brought from another wavevector.", "The remaining notes are on the crystal's structure and ground state.", "The ground state's band edges weren't searched for again with spin–orbit coupling, so its gap with that may be too wide.", "Without a U, the gap in r²SCAN of a compound with moments on an open d shell can be several times too narrow."]}, "run_times": {"this_property": ["r²SCAN single point with band energies, 11 runs (72 atoms, 48 k-points, spin-polarised): from 3.6 min (bands at 1 k-point) to 17 min (bands at 108 k-points) on 16 vCPUs, summing to 1.8 h.", "BoltzTraP2, band interpolation and Boltzmann transport (72 atoms, 48 bands, 146 irreducible k-points): 7 s on 4 vCPUs (AMD EPYC).", "Together these used 28 vCPU-hours."]}}